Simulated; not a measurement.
{"material": "R3m GeTe(11-20) on Fd-3m C(110)", "family": "junctions of semiconductors and insulators", "design": {"substrate": "C", "film": "GeTe", "fit": 1}, "method": "One abrupt interface between two stoichiometric slabs in vacuum, at 0 K, with the film strained to the substrate. Indices are on the axes of each space group's standard setting. Each crystal was relaxed beforehand in r²SCAN+rVV10 in VASP. The learned potential PET-MAD ranked its faces and endings, and with D3 chose the arrangement, and but for magnetic metals and some other magnets set the film's thinning and inner displacements and each slab's far face, which DFT holds as they are. r²SCAN+rVV10 in our DFT code (PAW, 480 eV, dipole correction) relaxed up to 6 Å on each side of the interface, and the same atoms of each slab alone, for up to three pairs of endings. The values are those of the pair with the highest work of separation less the cost of its two cuts, which is the potential's less what the bare slabs gain in DFT. A bare slab of diamond, Si, Ge or SiC is then run again, as a single point, from alternating spins on its atoms that lack a fourth neighbour. If that lowers it by over 0.02 J/m², the joined cell is run from the same start. A cell that spin lowers by over 0.005 J/m², and leaves with a force of over 0.3 eV/Å, is relaxed again with it, and each cell's lowest state counts. That is done for the first pair of endings, and for any other that trails it by less than the first's bare slabs gain plus 0.15 J/m², and their ranking then counts each joined cell's gain too. Band edges are those of the unstrained bulk crystals in HSE06, plus any spin–orbit shift, lined up by the atoms' potentials in each slab's middle, and followed to the interface along any field there. The spin–orbit shifts of GeTe are HSE06's own, on that build. They're how far the whole zone's edges move, against the mean potential, when the coupling is turned on.", "check_against_measurements": {"summary": "The valence offsets were compared with published measurements on 103 pairs, whatever face was measured, and the conduction offsets on 40, many of them derived from measured gaps. They were 0.91 and 0.93 eV off (root mean square). Half of the valence offsets were within 0.38 eV, but 19 missed by over 1 eV, and the worst by 3.9 eV. Sorted afterwards, those with a face that is said to be made neutral by a partly filled plane, or with a warning of a field, did no better than predicting no change, and those with a gap of over 6 eV were about 1.2 eV off. The work and the dipole are unchecked. About a fifth of the library was added after this comparison: most of its magnets, ordered alloys and semimetals, every crystal of over 24 atoms, and those with Pr, Nd or a noble gas.", "properties": {"valence offset": {"bar": "missed, with a mean error in a change of 0.92 eV, against a bar of 0.35 and 1.76 for predicting no change", "least_change_taken_as_resolved": "0.95 eV"}, "conduction offset": {"bar": "missed, with a mean error in a change of 0.70 eV, against a bar of 0.35 and 1.42 for predicting no change", "least_change_taken_as_resolved": "0.95 eV"}}}, "known_limit": "Our DFT code often warns that a k-mesh, which is shifted off Γ, lacks the crystal's symmetry. For 107 bulk crystals with that warning, the HSE06 gaps were within 0.1 eV of VASP's. Its effect on the slabs is untested.", "warnings": ["Nothing tests how far the two crystals would react in time, or whether this interface could be grown. Other faces, endings or oxygen contents can give very different values."], "caution": "Some of these results are doubtful; see the notes after them.", "substrate": {"formula": "C", "space_group": "Fd-3m", "lattice_lengths_A": [3.559, 3.559, 3.559], "face": "(110)", "cells_in_the_ending": 1, "outer_planes_before_relaxing": "C₂, C₂ at 1.3 Å, C₂ at 2.5 Å", "hse06_gap_eV": 5.3, "r2scan_rvv10_gap_without_spin_orbit_coupling_eV": 4.34, "spin_orbit_coupling_included": false, "bare_ionisation_energy_eV": 6.65, "bare_electron_affinity_eV": 1.35}, "film": {"formula": "GeTe", "space_group": "R3m", "lattice_lengths_A": [4.177, 4.177, 10.751], "face": "(11-20)", "cells_in_the_ending": 1, "outer_planes_before_relaxing": "GeTe, GeTe at 2.1 Å", "on_the_relaxed_bare_face": "each element's outermost atom lies at a depth of 0.0 Å for Te and 0.2 Å for Ge", "note": "The lattice lengths are the unstrained crystal's, and the bare levels the strained film's.", "hse06_gap_eV": 0.6, "r2scan_rvv10_gap_without_spin_orbit_coupling_eV": 0.55, "spin_orbit_coupling_included": true, "bare_ionisation_energy_eV": 4.69, "bare_electron_affinity_eV": 4.09}, "fit": "1 cell of GeTe(11-20) on 3 of C(110), with [1-10-1] along [1-1-2], in 26.9 Å² and 94 atoms; the film is strained by +4.4% and −0.7% in the plane and −0.6% along its normal", "values": {"valence_offset_eV": 1.56, "conduction_offset_eV": -3.15, "work_of_separation_J_per_m2": 2.18, "shortest_distance_across_A": 2.05, "interface_dipole_eV": -0.41, "alignment": "straddling (type I), with the lower conduction edge in GeTe and the higher valence edge in GeTe"}, "standard_errors": {}, "definitions": {"valence_offset_eV": "The film's valence edge less the substrate's.", "conduction_offset_eV": "The film's conduction edge less the substrate's.", "work_of_separation_J_per_m2": "The energy to part the interface into two relaxed slabs, with the film still strained.", "shortest_distance_across_A": "The shortest distance between an atom of the substrate and one of the film.", "interface_dipole_eV": "How far joining raises the film's levels against the substrate's, from where a common vacuum level puts them."}, "search": ["the learned potential PET-MAD, with D3's dispersion, relaxed 32 placings, and has a work of separation of 2.43 J/m² for this one", "C ends, before relaxing and in one cell of its face, in C₂, C₂ at 1.3 Å, C₂ at 2.5 Å", "GeTe ends, before relaxing and in one cell of its face, in GeTe, GeTe at 2.1 Å", "the far face of C, away from the interface, is capped with hydrogen, which the count of atoms includes"], "other_endings": [], "bonding": "shortest distance across 2.05 Å (Ge–C, the film's atom first); contacts within 1.17 times their covalent radii and 0.7 Å of both atoms' shortest: Ge–C 11.2 per nm² at 2.05–2.13 Å, Te–C 11.2 per nm² at 2.22–2.34 Å", "structure": {"cell_A": [[2.516, 3.559, 0.0], [-5.033, 3.559, 0.0], [0.0, 0.0, 50.4]], "symbols": "C C C C C C C C C C C C C C C C C C C C C C H H C C C C C C C C C C C C C C C C C C C C C C H H C C C C C C C C C C C C C C C C C C C C C C H H Ge Te Ge Te Ge Te Ge Te Ge Te Ge Te Ge Te Ge Te Ge Te Ge Te Ge Te", "substrate_atoms": 72, "positions_from_the_learned_potential_A": [[-1.26, 6.21, 8.02], [-2.52, 5.36, 8.02], [-2.52, 4.44, 9.24], [-1.26, 3.56, 9.24], [-1.26, 6.23, 10.5], [-2.52, 5.34, 10.5], [-2.52, 4.45, 11.75], [-1.26, 3.56, 11.75], [-3.77, 2.67, 13.01], [-2.52, 5.34, 13.01], [-2.52, 4.45, 14.27], [-1.26, 3.56, 14.27], [-3.77, 2.67, 15.53], [-2.52, 5.34, 15.53], [-2.52, 4.45, 16.79], [-1.26, 3.56, 16.79], [-1.26, 6.22, 18.04], [-2.52, 5.33, 18.05], [-2.53, 4.45, 19.33], [-1.25, 3.57, 19.34], [-1.28, 6.23, 20.61], [-2.58, 5.4, 20.61], [-3.78, 3.25, 7.1], [-2.52, 4.76, 7.1], [1.26, 2.65, 8.02], [-0.0, 1.8, 8.02], [-0.0, 0.89, 9.24], [-3.78, 3.56, 9.24], [1.26, 2.67, 10.5], [0.0, 1.78, 10.5], [0.0, 0.89, 11.75], [-3.77, 3.56, 11.75], [1.26, 2.67, 13.01], [0.0, 1.78, 13.01], [-0.0, 0.89, 14.27], [-3.77, 3.56, 14.27], [1.26, 2.67, 15.53], [0.0, 1.78, 15.53], [0.0, 0.89, 16.79], [-3.77, 3.56, 16.79], [1.25, 2.67, 18.03], [0.0, 1.78, 18.03], [0.01, 0.86, 19.27], [-3.78, 3.54, 19.3], [1.22, 2.67, 20.44], [0.05, 1.73, 20.49], [1.26, 3.25, 7.1], [-0.0, 1.2, 7.1], [-1.26, 2.65, 8.02], [-2.52, 1.8, 8.02], [-0.0, 4.44, 9.24], [1.26, 3.56, 9.24], [-1.26, 2.67, 10.5], [0.0, 5.34, 10.5], [0.0, 4.45, 11.75], [1.26, 3.56, 11.75], [-1.26, 2.67, 13.01], [0.0, 5.34, 13.01], [0.0, 4.45, 14.27], [1.26, 3.56, 14.27], [-1.26, 2.67, 15.53], [0.0, 5.34, 15.53], [0.0, 4.45, 16.79], [1.26, 3.56, 16.79], [-1.26, 2.67, 18.05], [-2.52, 1.79, 18.05], [0.0, 4.47, 19.3], [1.25, 3.59, 19.28], [-1.18, 2.6, 20.56], [-2.51, 1.82, 20.6], [-1.26, 3.25, 7.1], [-0.0, 4.76, 7.1], [-0.92, 3.92, 43.07], [1.29, 2.36, 43.3], [0.26, 0.55, 41.44], [-2.47, 2.31, 41.27], [-0.79, 4.1, 38.98], [1.33, 2.37, 39.07], [0.43, 0.71, 37.01], [-2.42, 2.35, 37.01], [-0.82, 4.27, 34.93], [1.36, 2.35, 34.93], [0.43, 0.71, 32.85], [-2.42, 2.35, 32.86], [-0.82, 4.27, 30.78], [1.36, 2.35, 30.78], [0.43, 0.71, 28.7], [-2.42, 2.35, 28.7], [-0.87, 4.18, 26.58], [1.33, 2.32, 26.52], [-4.54, 4.02, 24.5], [-2.38, 2.41, 24.65], [-3.81, 4.25, 21.92], [-0.01, 3.83, 22.17]], "relaxed_positions_A": [[-1.26, 6.21, 8.02], [-2.52, 5.36, 8.02], [-2.52, 4.44, 9.24], [-1.26, 3.56, 9.24], [-1.26, 6.23, 10.5], [-2.52, 5.34, 10.5], [-2.52, 4.45, 11.75], [-1.26, 3.56, 11.75], [-3.77, 2.67, 13.01], [-2.52, 5.34, 13.01], [-2.52, 4.45, 14.27], [-1.26, 3.56, 14.27], [-3.77, 2.67, 15.53], [-2.52, 5.34, 15.53], [-2.52, 4.45, 16.79], [-1.26, 3.56, 16.79], [-1.25, 6.22, 18.05], [-2.52, 5.33, 18.06], [-2.52, 4.45, 19.34], [-1.25, 3.57, 19.34], [-1.28, 6.22, 20.63], [-2.58, 5.39, 20.61], [-3.78, 3.25, 7.1], [-2.52, 4.76, 7.1], [1.26, 2.65, 8.02], [-0.0, 1.8, 8.02], [-0.0, 0.89, 9.24], [-3.78, 3.56, 9.24], [1.26, 2.67, 10.5], [0.0, 1.78, 10.5], [0.0, 0.89, 11.75], [-3.77, 3.56, 11.75], [1.26, 2.67, 13.01], [0.0, 1.78, 13.01], [0.0, 0.89, 14.27], [-3.77, 3.56, 14.27], [1.26, 2.67, 15.53], [0.0, 1.78, 15.53], [0.0, 0.89, 16.79], [-3.77, 3.56, 16.79], [1.26, 2.67, 18.03], [0.01, 1.77, 18.04], [0.01, 0.86, 19.28], [-3.77, 3.54, 19.3], [1.22, 2.67, 20.46], [0.05, 1.72, 20.5], [1.26, 3.25, 7.1], [-0.0, 1.2, 7.1], [-1.26, 2.65, 8.02], [-2.52, 1.8, 8.02], [-0.0, 4.44, 9.24], [1.26, 3.56, 9.24], [-1.26, 2.67, 10.5], [0.0, 5.34, 10.5], [0.0, 4.45, 11.75], [1.26, 3.56, 11.75], [-1.26, 2.67, 13.01], [0.0, 5.34, 13.01], [0.0, 4.45, 14.27], [1.26, 3.56, 14.27], [-1.26, 2.67, 15.53], [0.0, 5.34, 15.53], [0.0, 4.45, 16.79], [1.26, 3.56, 16.79], [-1.26, 2.67, 18.06], [-2.52, 1.79, 18.05], [0.0, 4.47, 19.31], [1.25, 3.59, 19.28], [-1.19, 2.6, 20.57], [-2.51, 1.83, 20.6], [-1.26, 3.25, 7.1], [-0.0, 4.76, 7.1], [-1.09, 3.9, 42.95], [1.13, 2.34, 43.18], [0.1, 0.53, 41.32], [-2.64, 2.29, 41.15], [-0.96, 4.08, 38.86], [1.16, 2.35, 38.95], [0.27, 0.69, 36.89], [-2.59, 2.34, 36.89], [-0.99, 4.25, 34.81], [1.19, 2.34, 34.81], [0.27, 0.69, 32.73], [-2.59, 2.34, 32.74], [-0.99, 4.25, 30.66], [1.19, 2.34, 30.66], [0.27, 0.69, 28.58], [-2.59, 2.34, 28.58], [-1.03, 4.19, 26.51], [1.17, 2.31, 26.41], [-4.68, 4.01, 24.41], [-2.56, 2.4, 24.57], [-3.79, 4.25, 21.93], [-0.0, 3.78, 22.13]], "largest_force_eV_per_A": 0.22}, "spins_of_the_dangling_bonds": ["from a start with alternating spins, and in our DFT code's spheres, the 6 atoms with dangling bonds on C's joining face keep 0.26 µB, of both signs, when it's bare, and next to none in the joined cell", "spin on the dangling bonds of its joining face lowers C's bare slab by 0.30 J/m², once it's relaxed again", "starting the dangling bonds with spin lowers the joined cell by next to nothing"], "notes_on_the_results": {"warnings": ["Alone, the slab of C has states deep in its gap, as a face that isn't fully reconstructed does. Its bare levels, the dipole and the work may therefore be far from a real surface's, and so may the line-up where the crystals hardly bond.", "The joined cell has rearranged, moving an atom of Ge in GeTe by 2.8 Å, and another search could end elsewhere.", "The crystals have begun to react or mix, and the values include that. These atoms have lost at least half of their shortest bonds to their own crystal, and are bonded to the other: 1 Te of GeTe (from Ge to C).", "The dangling bonds' spins were started only in the collinear ways that the method names, on structures that were found without them. r²SCAN often favours magnetism too much, and the real face may have none.", "The comparison with measurements had no search of the whole zone, and took every spin–orbit shift from r²SCAN, so it doesn't test how the edges of GeTe are found here."]}, "run_times": ["structure search with the learned potential PET-MAD and D3 (94 atoms): 224 s on 16 vCPUs (AMD EPYC).", "r²SCAN+rVV10 potentials and edges of a bulk crystal in our DFT code, 2 runs (2 atoms): 7 to 11 s each on 16 vCPUs (AMD EPYC).", "HSE06 band edges of a bulk crystal in our DFT code, 2 runs (2 atoms): 4 to 11 s each on 16 vCPUs (AMD EPYC).", "r²SCAN+rVV10 relaxation of a slab in our DFT code, 3 runs (22 to 94 atoms): 44 to 424 s each on 16 vCPUs (AMD EPYC, Intel Xeon).", "r²SCAN+rVV10 single point of a slab in our DFT code, 3 runs (22 to 94 atoms): 23 to 73 s each on 16 vCPUs (AMD EPYC, Intel Xeon).", "r²SCAN+rVV10 single point of a slab, from further starts of its spins, in our DFT code, 3 runs (72 to 94 atoms): 20 to 151 s each on 16 vCPUs (AMD EPYC).", "r²SCAN+rVV10 relaxation of a slab, from further starts of its spins, in our DFT code (72 atoms): 222 s on 16 vCPUs (Intel Xeon).", "HSE06 band edges of C, at listed points and over the zone, in our DFT code (2 atoms): 6 s on 16 vCPUs (AMD EPYC).", "HSE06 band edges of GeTe, at listed points and over the zone, in our DFT code (2 atoms): 11 s on 16 vCPUs (AMD EPYC).", "HSE06 band edges of GeTe over the zone, without and with spin–orbit coupling, each started from r²SCAN, in our DFT code (2 atoms): 110 s on 16 vCPUs (Intel Xeon)."]}